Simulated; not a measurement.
{"reaction": "Pt(MeCp)(CH3)3 + CH3OH → Pt(CH3O)(MeCp)(CH3)2 + CH4", "what": "Protolysis in the gas: the CH3O of CH3OH takes the place of CH3 on Pt, and that leaves with its H.", "abbreviations": {"MeCp": "methylcyclopentadienyl, C6H7"}, "about": "One reaction of two uncharged molecules in the gas. The first is a precursor for atomic layer or chemical vapour deposition, a fragment of one or the product of its earlier exchanges, and the other a co-reactant, etchant, by-product or radical that it may meet. Such reactions run where doses overlap, and are only analogues of those on a surface. The reaction was listed by rule, so the same pair may react faster in another way, and its molecules may never have been made. Each is taken as a monomer, though some, such as BH3 and many of Al's, dimerise. Formulas show which atoms are joined, and no multiple bonds.", "method": {"program": "PySCF 2.15.1, in Gaussian basis sets with density fitting. Elements beyond Kr have scalar-relativistic core potentials, and lighter ones no relativity.", "search": "The learned potential OrbMol-v2 searched each molecule's shapes, conformers and spins. It sought the path from random guesses with the bonds half made, and by drawing the free molecules together, and followed each saddle down on both sides. Isomers of one complex are taken to interconvert freely.", "structures": "The lowest few forms of each molecule and the lowest path's saddles were relaxed in ωB97X-D3(BJ), in def2-TZVP with def2-SVP on C and H. So were that path's intermediates, and the reactants' complex and the deepest one where the potential binds them by over 34 kJ/mol, in one whole spin. That functional also gave the harmonic vibrations (by finite differences), the dipoles, the Mayer bond orders and the Hirshfeld charges, whose free atoms are spherical, spin-restricted Hartree–Fock ones.", "energies": "Single points on those structures in def2-TZVPD, with no counterpoise correction. ωB97M-V is the main method, and each molecule has the spin that is lowest in it. Open shells are unrestricted, and so is a singlet saddle, pair's complex or molecule with a partly filled d shell, where ωB97X-D3(BJ) finds that lower. Those states were tested for stability only in that functional, from which the others start. The d⁰ molecules of Cr, Ru and Os were tested too, unless a doubt says otherwise, but are taken as open shells only where all four functionals prefer that by 8 kJ/mol or more, since exact exchange favours it. Other singlet molecules are restricted and untested. r²SCAN has no exact exchange, and usually puts barriers too low. Spin–orbit coupling is left out, but for the levels of free O, OH and halogen atoms, which are from separate first-order PBE0 runs in our DFT code.", "thermal_terms": "Ideal gases at 1 bar, of rigid rotors with unscaled harmonic vibrations, each in one conformer. The entropy of modes under about 100 cm⁻¹ is damped by Grimme's formula. All the methods share these terms.", "rates": "Transition-state theory from the free reactants over each saddle, with Eckart's tunnelling. That is in series with their meeting, as hard spheres 5 Å across, and with the products' parting, by detailed balance with such a meeting (or for a single product, with its falling apart at kT/h). They're forward rates, in the limit of high pressure, with any complex in a steady state. An error of 10 kJ/mol changes one eightfold at 300 °C. The shared entropies' error can be tenfold too, and isn't in the spread."}, "known_errors": ["Against measurements on small molecules, ωB97M-V missed three of our five marks. Its reaction enthalpies are off by 7 kJ/mol on average (8%) in 27 cases with no transition metal, which passed, and by 20 (24%) in 14 with one, which missed. Its 16 rates of abstraction are off threefold on average, which passed. Its 12 other rates are off twentyfold, and their changes between like cases by 106%, which missed. The worst are its only two of transition metals: Ti(NMe2)4 with NH3 is ten million times too slow, for no known reason, and Fe(CO)4 with H2, which changes spin, 20,000 times too fast. Its 20 activation energies are off by 7 kJ/mol (42%), which missed. In that order CCSD(T), which lacks that Ti case, is off by 6%, 16%, elevenfold, eightfold and 21%. Four more cases have no calculated rate. Nearly all the rates are of silanes and germanes, and none is of Mo, W, Ru, Rh or Ir, nor of an exchange between centres, a silylation, an addition to an oxo or a transfer of O.", "In 47 random cases with a rate, most of them small, a separate search from other random starts gave one over ten times higher in 1 (2%), by 300,000 times, and over ten times lower in 2.", "DFT refines only the potential's lowest saddle for a stage, unless that fails. "], "molecules": {"Pt(MeCp)(CH3)3": {"spin": "singlet", "reacting_bonds": ["Pt–C 2.05 Å, order 0.95"], "charges_e": ["Pt +0.49"], "dipole_D": 1.75, "symmetry_number": 1}, "CH3OH": {"spin": "singlet", "reacting_bonds": ["H–O 0.96 Å, order 0.98"], "dipole_D": 1.78, "symmetry_number": 1}, "Pt(CH3O)(MeCp)(CH3)2": {"spin": "singlet", "reacting_bonds": ["Pt–O 2.00 Å, order 0.70"], "charges_e": ["Pt +0.55"], "dipole_D": 3.32, "symmetry_number": 1}, "CH4": {"spin": "singlet", "reacting_bonds": ["H–C 1.10 Å, order 1.00"], "dipole_D": 0.0, "symmetry_number": 12}}, "reaction_enthalpy_at_298_K_kJ_mol": {"ωB97M-V": 23.5, "PW6B95-D3(BJ)": 17.2, "PBE0-D3(BJ)": 24.2, "r²SCAN-D4": 7.2, "range": "17.0 kJ/mol, 94% of their mean size", "signs": "agree"}, "of_which_zero_point_kJ_mol": -2.6, "reaction_entropy_at_298_K_J_mol_K": -37.8, "ωB97M-V_reaction_free_energy_at_1_bar_kJ_mol": {"100 °C": 37.3, "200 °C": 40.5, "300 °C": 43.7, "400 °C": 46.8}, "paths": [{"whole_spin": "singlet", "tries": 170, "path": "The lowest found. A lower one may exist.", "stages": [{"saddle_between": "the reactants' complex and the products' complex, by descents on the potential, whose saddle is like this one", "imaginary_mode_cm-1": "1321i", "enthalpy_over_the_free_reactants_at_298_K_kJ_mol": {"ωB97M-V": 179.1, "PBE0-D3(BJ)": 163.8, "r²SCAN-D4": 142.0, "range": "37.1 kJ/mol, 23% of their mean size", "signs": "agree"}, "of_which_zero_point_kJ_mol": -8.6, "entropy_at_298_K_J_mol_K": -169.5, "parting": ["Pt–C 2.35 Å, order 0.43", "H–O 1.30 Å, order 0.37"], "forming": ["Pt–O 2.17 Å, order 0.36", "H–C 1.35 Å, order 0.53"], "charge_on_the_first_reactants_atoms_e": 0.18, "structure_Å": "Pt 0.00 0.00 0.00; C 0.45 0.03 -2.31; H 1.25 -0.67 -2.03; H -0.12 -0.47 -3.11; H 0.93 0.93 -2.71; C 1.75 -0.87 0.56; H 1.67 -1.95 0.35; H 1.98 -0.74 1.63; H 2.58 -0.47 -0.03; C 0.88 1.80 0.17; H 1.13 2.00 1.22; H 0.14 2.52 -0.21; H 1.79 1.81 -0.45; C -1.94 2.14 2.20; H -2.93 2.46 2.57; H -1.79 2.59 1.21; H -1.17 2.54 2.88; C -1.87 0.65 2.11; C -0.59 -0.12 1.96; H 0.22 0.14 2.66; C -1.02 -1.55 1.88; H -0.34 -2.40 1.86; C -2.38 -1.59 1.85; H -2.99 -2.49 1.75; C -2.91 -0.23 2.02; H -3.97 0.03 2.04; C -2.78 0.15 -1.38; H -3.37 -0.13 -0.49; H -3.44 0.72 -2.07; H -2.47 -0.78 -1.89; O -1.67 0.95 -1.02; H -0.66 0.55 -1.73"}]}], "rates": {"°C": [100, 200, 300, 400], "log10_rate_constant_cm3_per_molecule_and_s": {"ωB97M-V": [-39.7, -34.5, -31.0, -28.5], "PBE0-D3(BJ)": [-37.6, -32.8, -29.6, -27.3], "r²SCAN-D4": [-34.6, -30.4, -27.7, -25.7], "range": [5.1, 4.1, 3.3, 2.8]}, "ωB97M-V_log10_chance_per_collision": [-30.4, -25.2, -21.7, -19.3], "ωB97M-V_limited_at_300_°C_by": "a saddle", "ωB97M-V_tunnelling_factor_at_the_highest_saddle": [4.0, 2.2, 1.7, 1.4]}, "doubts": ["Some of these results are doubtful; see the notes after them."], "notes_on_the_results": {"doubts": ["The singlet saddle didn't converge in PW6B95-D3(BJ)."]}, "run_times": ["search over shapes, conformers and spins, with the learned potential OrbMol-v2, 2 runs (26 to 27 atoms): 144 to 208 s each on 16 vCPUs (AMD EPYC).", "ωB97X-D3(BJ) relaxations and vibrations, and single points in four functionals, in PySCF, 2 runs (26 to 27 atoms): 2,424 to 5,007 s each on 8 vCPUs (AMD EPYC, Intel Xeon).", "search over shapes, conformers and spins, with the learned potential OrbMol-v2, 2 runs (5 to 6 atoms): 9 to 12 s each on 4 vCPUs (AMD EPYC, Intel Xeon).", "ωB97X-D3(BJ) relaxations and vibrations, and single points in four functionals, in PySCF, 2 runs (5 to 6 atoms): 15 to 31 s each on 4 vCPUs (AMD EPYC).", "search for a reaction's path, with the learned potential OrbMol-v2, 2 runs (32 atoms): 1,713 to 1,784 s each on 16 vCPUs (AMD EPYC).", "ωB97X-D3(BJ) saddle search and vibrations, and single points in four functionals, in PySCF (32 atoms): 7,183 s on 16 vCPUs (AMD EPYC)."]}